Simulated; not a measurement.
{"material": "F-43m CdTe(110) on P2₁/m HfSe₃(001)", "family": "junctions of semiconductors and insulators", "design": {"substrate": "HfSe3", "film": "CdTe", "fit": 1}, "method": "One abrupt interface between two stoichiometric slabs in vacuum, at 0 K, with the film strained to the substrate. Indices are on the axes of each space group's standard setting. Each crystal was relaxed beforehand in r²SCAN+rVV10 in VASP. The learned potential PET-MAD ranked its faces and endings, and with D3 chose the arrangement, and but for magnetic metals and some other magnets set the film's thinning and inner displacements and each slab's far face, which DFT holds as they are. r²SCAN+rVV10 in our DFT code (PAW, 480 eV, dipole correction) relaxed up to 6 Å on each side of the interface, and the same atoms of each slab alone, for up to three pairs of endings. The values are those of the pair with the highest work of separation less the cost of its two cuts, which is the potential's less what the bare slabs gain in DFT. Band edges are those of the unstrained bulk crystals in HSE06, plus any spin–orbit shift from r²SCAN in VASP, lined up by the atoms' potentials in each slab's middle, and followed to the interface along any field there.", "check_against_measurements": {"summary": "The valence offsets were compared with published measurements on 103 pairs, whatever face was measured, and the conduction offsets on 40, many of them derived from measured gaps. They were 0.91 and 0.93 eV off (root mean square). Half of the valence offsets were within 0.38 eV, but 19 missed by over 1 eV, and the worst by 3.9 eV. Sorted afterwards, those with a face that is said to be made neutral by a partly filled plane, or with a warning of a field, did no better than predicting no change, and those with a gap of over 6 eV were about 1.2 eV off. The work and the dipole are unchecked. About a fifth of the library was added after this comparison: most of its magnets, ordered alloys and semimetals, every crystal of over 24 atoms, and those with Pr, Nd or a noble gas.", "properties": {"valence offset": {"bar": "missed, with a mean error in a change of 0.92 eV, against a bar of 0.35 and 1.76 for predicting no change", "least_change_taken_as_resolved": "0.95 eV"}, "conduction offset": {"bar": "missed, with a mean error in a change of 0.70 eV, against a bar of 0.35 and 1.42 for predicting no change", "least_change_taken_as_resolved": "0.95 eV"}}}, "known_limit": "Our DFT code often warns that a k-mesh, which is shifted off Γ, lacks the crystal's symmetry. For 107 bulk crystals with that warning, the HSE06 gaps were within 0.1 eV of VASP's. Its effect on the slabs is untested.", "warnings": ["Nothing tests how far the two crystals would react in time, or whether this interface could be grown. Other faces, endings or oxygen contents can give very different values."], "substrate": {"formula": "HfSe3", "space_group": "P2_1/m", "lattice_lengths_A": [5.377, 3.723, 9.495], "face": "(001)", "cells_in_the_ending": 1, "outer_planes_before_relaxing": "Se₂, Hf at 1.6 Å, Se at 2.6 Å", "on_the_relaxed_bare_face": "each element's outermost atom lies at a depth of 0.0 Å for Se and 1.6 Å for Hf", "hse06_gap_eV": 0.83, "r2scan_rvv10_gap_without_spin_orbit_coupling_eV": 0.45, "spin_orbit_coupling_included": true, "bare_ionisation_energy_eV": 5.62, "bare_electron_affinity_eV": 4.79}, "film": {"formula": "CdTe", "space_group": "F-43m", "lattice_lengths_A": [6.527, 6.527, 6.527], "face": "(110)", "cells_in_the_ending": 1, "outer_planes_before_relaxing": "CdTe, CdTe at 2.3 Å", "on_the_relaxed_bare_face": "each element's outermost atom lies at a depth of 0.0 Å for Te and 0.8 Å for Cd", "note": "The lattice lengths are the unstrained crystal's, and the bare levels the strained film's.", "hse06_gap_eV": 1.29, "r2scan_rvv10_gap_without_spin_orbit_coupling_eV": 1.17, "spin_orbit_coupling_included": true, "bare_ionisation_energy_eV": 5.44, "bare_electron_affinity_eV": 4.15}, "fit": "2 cells of CdTe(110) on 3 of HfSe₃(001), with [001] along [1-10], in 60.1 Å² and 112 atoms; the film is strained by +0.9% and −1.2% in the plane and +0.2% along its normal", "values": {"valence_offset_eV": 0.27, "conduction_offset_eV": 0.73, "work_of_separation_J_per_m2": 0.21, "shortest_distance_across_A": 3.8, "interface_dipole_eV": 0.09, "alignment": "staggered (type II), with the lower conduction edge in HfSe₃ and the higher valence edge in CdTe"}, "standard_errors": {}, "definitions": {"valence_offset_eV": "The film's valence edge less the substrate's.", "conduction_offset_eV": "The film's conduction edge less the substrate's.", "work_of_separation_J_per_m2": "The energy to part the interface into two relaxed slabs, with the film still strained.", "shortest_distance_across_A": "The shortest distance between an atom of the substrate and one of the film.", "interface_dipole_eV": "How far joining raises the film's levels against the substrate's, from where a common vacuum level puts them."}, "search": ["the learned potential PET-MAD, with D3's dispersion, relaxed 32 placings, and has a work of separation of 0.23 J/m² for this one", "HfSe₃ ends, before relaxing and in one cell of its face, in Se₂, Hf at 1.6 Å, Se at 2.6 Å", "CdTe ends, before relaxing and in one cell of its face, in CdTe, CdTe at 2.3 Å"], "other_endings": [], "bonding": "shortest distance across 3.80 Å (Te–Se, the film's atom first); contacts within 1.17 times their covalent radii and 0.7 Å of both atoms' shortest: none", "structure": {"cell_A": [[3.723, 5.377, 0.0], [-7.446, 5.377, 0.0], [0.0, 0.0, 64.0]], "symbols": "Se Se Hf Se Se Hf Se Se Se Se Hf Se Se Hf Se Se Se Se Hf Se Se Hf Se Se Se Se Hf Se Se Hf Se Se Se Se Hf Se Se Hf Se Se Se Se Hf Se Se Hf Se Se Se Se Hf Se Se Hf Se Se Se Se Hf Se Se Hf Se Se Se Se Hf Se Se Hf Se Se Cd Te Cd Te Cd Te Cd Te Cd Te Cd Te Cd Te Cd Te Cd Te Cd Te Cd Te Cd Te Cd Te Cd Te Cd Te Cd Te Cd Te Cd Te Cd Te Cd Te", "substrate_atoms": 72, "positions_from_the_learned_potential_A": [[-6.51, 5.16, 7.29], [-2.8, 7.52, 7.31], [-0.93, 6.34, 8.91], [-4.65, 3.65, 9.9], [-2.79, 6.33, 10.88], [-2.79, 9.02, 11.87], [-0.93, 7.83, 13.46], [-4.65, 4.82, 13.5], [-2.79, 6.39, 16.71], [-2.79, 8.75, 16.74], [-0.93, 7.56, 18.34], [-4.65, 4.88, 19.32], [-2.79, 7.56, 20.3], [-6.52, 4.88, 21.28], [-4.65, 3.68, 22.88], [-0.93, 6.05, 22.91], [-2.79, 7.62, 26.12], [-2.79, 9.99, 26.16], [-4.65, 3.42, 27.75], [-0.93, 6.11, 28.74], [-2.79, 8.79, 29.72], [-2.79, 6.11, 30.7], [-4.66, 4.92, 32.32], [-0.91, 7.27, 32.32], [0.93, 5.16, 7.29], [0.92, 2.14, 7.31], [-4.66, 6.34, 8.91], [-4.65, 9.03, 9.9], [-6.52, 6.33, 10.88], [0.93, 3.65, 11.87], [-4.65, 7.83, 13.46], [2.79, 4.82, 13.5], [-6.52, 6.39, 16.71], [0.93, 3.38, 16.74], [-4.65, 7.56, 18.34], [2.79, 4.88, 19.32], [0.93, 2.18, 20.3], [0.93, 4.88, 21.28], [-4.65, 9.06, 22.88], [-4.65, 6.05, 22.91], [0.93, 2.24, 26.12], [0.93, 4.61, 26.16], [-4.65, 8.79, 27.75], [-4.65, 6.1, 28.73], [0.93, 3.42, 29.72], [-6.51, 6.11, 30.7], [2.81, 4.91, 32.3], [-4.66, 7.28, 32.31], [-2.79, 5.16, 7.29], [-2.8, 2.14, 7.31], [-0.93, 0.96, 8.91], [-0.93, 3.65, 9.9], [0.93, 6.33, 10.88], [-2.79, 3.65, 11.87], [-0.93, 2.45, 13.46], [-0.93, 4.82, 13.5], [0.93, 6.39, 16.71], [-2.79, 3.38, 16.74], [-0.93, 2.18, 18.34], [-0.93, 4.88, 19.32], [-2.79, 2.18, 20.3], [-2.79, 4.88, 21.28], [-0.93, 3.68, 22.88], [2.79, 6.05, 22.91], [-2.79, 2.24, 26.12], [-2.79, 4.61, 26.16], [-0.93, 3.42, 27.75], [-0.93, 0.73, 28.73], [-2.79, 3.42, 29.72], [0.94, 6.1, 30.7], [-0.94, 4.92, 32.28], [-0.93, 1.89, 32.35], [-0.15, 2.32, 55.9], [-2.78, 2.6, 56.71], [0.15, 6.8, 54.29], [1.05, 4.11, 54.16], [0.11, 2.71, 51.89], [-2.71, 2.72, 51.89], [0.11, 6.75, 49.58], [1.02, 4.06, 49.58], [0.11, 2.71, 47.27], [-2.71, 2.72, 47.27], [0.11, 6.75, 44.95], [1.02, 4.06, 44.95], [0.11, 2.71, 42.64], [-2.71, 2.72, 42.64], [0.11, 6.75, 40.33], [1.02, 4.06, 40.33], [0.14, 2.78, 37.93], [-2.68, 2.76, 38.05], [-0.12, 6.38, 36.25], [0.93, 3.93, 35.51], [-3.87, 5.01, 55.9], [-6.51, 5.28, 56.71], [-3.57, 9.49, 54.29], [-2.68, 6.8, 54.16], [-3.61, 5.4, 51.89], [-6.43, 5.41, 51.89], [-3.61, 9.43, 49.58], [-2.71, 6.75, 49.58], [-3.61, 5.4, 47.27], [-6.43, 5.41, 47.27], [-3.61, 9.43, 44.95], [-2.71, 6.75, 44.95], [-3.61, 5.4, 42.64], [-6.43, 5.41, 42.64], [-3.61, 9.43, 40.33], [-2.71, 6.75, 40.33], [-3.59, 5.45, 37.95], [-6.42, 5.46, 38.06], [-3.86, 9.08, 36.26], [-2.78, 6.63, 35.56]], "relaxed_positions_A": [[-6.51, 5.16, 7.29], [-2.8, 7.52, 7.31], [-0.93, 6.34, 8.91], [-4.65, 3.65, 9.9], [-2.79, 6.33, 10.88], [-2.79, 9.02, 11.87], [-0.93, 7.83, 13.46], [-4.65, 4.82, 13.5], [-2.79, 6.39, 16.71], [-2.79, 8.75, 16.74], [-0.93, 7.56, 18.34], [-4.65, 4.88, 19.32], [-2.79, 7.56, 20.3], [-6.52, 4.88, 21.28], [-4.65, 3.68, 22.88], [-0.93, 6.05, 22.91], [-2.79, 7.62, 26.12], [-2.79, 9.99, 26.16], [-4.65, 3.42, 27.75], [-0.93, 6.11, 28.74], [-2.79, 8.79, 29.72], [-2.79, 6.11, 30.7], [-4.66, 4.92, 32.32], [-0.91, 7.27, 32.32], [0.93, 5.16, 7.29], [0.92, 2.14, 7.31], [-4.66, 6.34, 8.91], [-4.65, 9.03, 9.9], [-6.52, 6.33, 10.88], [0.93, 3.65, 11.87], [-4.65, 7.83, 13.46], [2.79, 4.82, 13.5], [-6.52, 6.39, 16.71], [0.93, 3.38, 16.74], [-4.65, 7.56, 18.34], [2.79, 4.88, 19.32], [0.93, 2.18, 20.3], [0.93, 4.88, 21.28], [-4.65, 9.06, 22.88], [-4.65, 6.05, 22.91], [0.93, 2.24, 26.12], [0.93, 4.61, 26.16], [-4.65, 8.79, 27.75], [-4.65, 6.1, 28.73], [0.93, 3.42, 29.72], [-6.51, 6.11, 30.7], [2.81, 4.91, 32.3], [-4.66, 7.28, 32.31], [-2.79, 5.16, 7.29], [-2.8, 2.14, 7.31], [-0.93, 0.96, 8.91], [-0.93, 3.65, 9.9], [0.93, 6.33, 10.88], [-2.79, 3.65, 11.87], [-0.93, 2.45, 13.46], [-0.93, 4.82, 13.5], [0.93, 6.39, 16.71], [-2.79, 3.38, 16.74], [-0.93, 2.18, 18.34], [-0.93, 4.88, 19.32], [-2.79, 2.18, 20.3], [-2.79, 4.88, 21.28], [-0.93, 3.68, 22.88], [2.79, 6.05, 22.91], [-2.79, 2.24, 26.12], [-2.79, 4.61, 26.16], [-0.93, 3.42, 27.75], [-0.93, 0.73, 28.73], [-2.79, 3.42, 29.72], [0.94, 6.1, 30.7], [-0.94, 4.92, 32.28], [-0.93, 1.89, 32.35], [-0.15, 2.32, 55.9], [-2.78, 2.6, 56.71], [0.15, 6.8, 54.29], [1.05, 4.11, 54.16], [0.11, 2.71, 51.89], [-2.71, 2.72, 51.89], [0.11, 6.75, 49.58], [1.02, 4.06, 49.58], [0.11, 2.71, 47.27], [-2.71, 2.72, 47.27], [0.11, 6.75, 44.95], [1.02, 4.06, 44.95], [0.11, 2.71, 42.64], [-2.71, 2.72, 42.64], [0.11, 6.75, 40.33], [1.02, 4.06, 40.33], [0.14, 2.78, 37.93], [-2.68, 2.76, 38.05], [-0.12, 6.38, 36.25], [0.93, 3.93, 35.51], [-3.87, 5.01, 55.9], [-6.51, 5.28, 56.71], [-3.57, 9.49, 54.29], [-2.68, 6.8, 54.16], [-3.61, 5.4, 51.89], [-6.43, 5.41, 51.89], [-3.61, 9.43, 49.58], [-2.71, 6.75, 49.58], [-3.61, 5.4, 47.27], [-6.43, 5.41, 47.27], [-3.61, 9.43, 44.95], [-2.71, 6.75, 44.95], [-3.61, 5.4, 42.64], [-6.43, 5.41, 42.64], [-3.61, 9.43, 40.33], [-2.71, 6.75, 40.33], [-3.59, 5.45, 37.95], [-6.42, 5.46, 38.06], [-3.86, 9.08, 36.26], [-2.78, 6.63, 35.56]], "largest_force_eV_per_A": 0.066}, "run_times": ["structure search with the learned potential PET-MAD and D3 (112 atoms): 134 s on 16 vCPUs (AMD EPYC).", "r²SCAN+rVV10 potentials and edges of a bulk crystal in our DFT code, 2 runs (2 to 8 atoms): 4 to 6 s each on 16 vCPUs (AMD EPYC).", "HSE06 band edges of a bulk crystal in our DFT code, 2 runs (2 to 8 atoms): 9 to 15 s each on 16 vCPUs (AMD EPYC).", "r²SCAN+rVV10 relaxation of a slab in our DFT code, 3 runs (40 to 112 atoms): 35 to 273 s each on 16 vCPUs (AMD EPYC).", "r²SCAN+rVV10 single point of a slab in our DFT code, 3 runs (40 to 112 atoms): 32 to 300 s each on 16 vCPUs (AMD EPYC)."]}